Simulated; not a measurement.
{"material": "R-3c Ti₂O₃(01-12) on P-4m2 Si₃Ge(112) [diamond structure (110)]", "family": "metals on semiconductors and insulators", "design": {"substrate": "Si3Ge", "film": "Ti2O3", "fit": 1}, "method": "One abrupt interface between two stoichiometric slabs in vacuum, at 0 K, with the film strained to the substrate. Indices are on the axes of each space group's standard setting. Each crystal was relaxed beforehand in r²SCAN+rVV10 in VASP. The learned potential PET-MAD ranked its faces and endings, and with D3 chose the arrangement, and but for magnetic metals and some other magnets set the film's thinning and inner displacements and each slab's far face, which DFT holds as they are. r²SCAN+rVV10 in our DFT code (PAW, 480 eV, dipole correction) relaxed up to 6 Å on each side of the interface, and the same atoms of each slab alone, for up to three pairs of endings. The values are those of the pair with the highest work of separation less the cost of its two cuts, which is the potential's less what the bare slabs gain in DFT. Band edges are those of the unstrained bulk crystals in HSE06, plus any spin–orbit shift from r²SCAN in VASP, lined up by the atoms' potentials in each slab's middle, and followed to the interface along any field there.", "check_against_measurements": {"summary": "The barriers were compared with published measurements on 249 pairs, whatever face was measured and with a pair's two barriers related by its measured gap, and were 0.45 eV off for electrons and 0.53 for holes (root mean square), with the largest misses on wide gaps. Their differences between two substrates under one metal beat predicting none, though for electrons only narrowly without the gaps of over 5 eV, but those between two metals on one substrate didn't: they were 0.44 eV off against 0.38, though 70% of those measured at 0.2 eV or more had the right sign. The works were compared with those of 62 pairs, mostly from liquid drops on ceramics or glass and then raised by 28% (the median by which the solid metals' calculated surface energies exceed their liquids' measured surface tensions), and were 0.76 J/m² too high on average, most of all on nitrides, SiC and diamond, and their differences were worse than predicting none (1.04 against 0.54 J/m²). The dipole is unchecked. Where two metals' barriers were calculated to differ by 0.65 eV or more, the measured difference was typically a third of that, so a ranking of metals is the calculation's, and may not hold in real contacts. The 25 electron barriers that were calculated at 0.6 eV or less, with 1.5 eV or more for holes, were 0.5 eV too low on average. About a fifth of the library was added after this comparison: most of its magnets, ordered alloys and semimetals, every crystal of over 24 atoms, and those with Pr, Nd or a noble gas. Eleven electron barriers with those metals, seven of them Cr's, were then 0.77 eV off, or 0.43 without Cr on BN, which was 2.2 eV too low. Three more were stopped unfinished.", "properties": {"electron barrier": {"bar": "missed, with an error in a change of substrate of 0.63 eV, against a bar of 0.40 and 1.31 for predicting no change", "least_change_taken_as_resolved": "0.65 eV"}, "hole barrier": {"bar": "missed, with an error in a change of substrate of 0.80 eV, against a bar of 0.40 and 1.71 for predicting no change", "least_change_taken_as_resolved": "0.8 eV"}}, "failed": {"a barrier's change between two metals on one substrate": "an error of 0.44 eV, against a bar of 0.40 and 0.38 for predicting no change", "work of separation": "an error in a change of 1.04 J/m², against a bar of 0.45 and 0.54 for predicting no change"}}, "known_limit": "Against measurements of liquid metals on crystals with a gap, this method's works of separation did worse than predicting no change. They are those of ideal, clean faces, and can be many times the measured ones, above all on diamond, SiC and nitrides.", "warnings": ["Si₃Ge is a small ordered cell, which stands for a crystal whose mixed atoms are usually disordered. Its gap and band edges may differ from a random one's by a few tenths of an eV.", "Nothing tests how far the two crystals would react in time, or whether this interface could be grown. Other faces, endings or oxygen contents can give very different values."], "caution": "Some of these results are doubtful; see the notes after them.", "substrate": {"formula": "Si3Ge", "space_group": "P-4m2", "lattice_lengths_A": [3.868, 3.868, 5.496], "face": "(112)", "cells_in_the_ending": 1, "outer_planes_before_relaxing": "Si₃Ge, Si₃Ge at 2.0 Å", "on_the_relaxed_bare_face": "each element's outermost atom lies at a depth of 0.0 Å for Ge and 0.3 Å for Si", "hse06_gap_eV": 0.82, "r2scan_rvv10_gap_without_spin_orbit_coupling_eV": 0.47, "spin_orbit_coupling_included": true, "bare_ionisation_energy_eV": 5.24, "bare_electron_affinity_eV": 4.42}, "film": {"formula": "Ti2O3", "space_group": "R-3c", "lattice_lengths_A": [5.09, 5.09, 13.769], "face": "(01-12)", "cells_in_the_ending": 1, "outer_planes_before_relaxing": "O₂, Ti₂ at 0.5 Å, O₂ at 1.2 Å, Ti₂ at 1.9 Å", "on_the_relaxed_bare_face": "each element's outermost atom lies at a depth of 0.0 Å for O and 0.5 Å for Ti", "note": "The lattice lengths are the unstrained crystal's, and the bare levels the strained film's.", "bare_work_function_eV": 2.96}, "fit": "3 cells of Ti₂O₃(01-12) on 2 of Si₃Ge(112), with [01-1-1] along [1-10], in 84.8 Å² and 224 atoms; the film is strained by +1.6% and +0.4% in the plane and −0.6% along its normal", "values": {"electron_barrier_eV": 0.35, "hole_barrier_eV": 0.47, "work_of_separation_J_per_m2": 1.37, "shortest_distance_across_A": 1.75, "interface_dipole_eV": -1.82}, "standard_errors": {}, "definitions": {"electron_barrier_eV": "The substrate's conduction edge less the Fermi level.", "hole_barrier_eV": "The Fermi level less the substrate's valence edge.", "work_of_separation_J_per_m2": "The energy to part the interface into two relaxed slabs, with the film still strained.", "shortest_distance_across_A": "The shortest distance between an atom of the substrate and one of the film.", "interface_dipole_eV": "How far joining raises the film's levels against the substrate's, from where a common vacuum level puts them."}, "search": ["the learned potential PET-MAD, with D3's dispersion, relaxed 32 placings, and has a work of separation of 1.55 J/m² for this one", "Si₃Ge ends, before relaxing and in one cell of its face, in Si₃Ge, Si₃Ge at 2.0 Å", "Ti₂O₃ ends, before relaxing and in one cell of its face, in O₂, Ti₂ at 0.5 Å, O₂ at 1.2 Å, Ti₂ at 1.9 Å", "Si₃Ge's indices are on its ordered cell's axes, and its (112) is the (110) face of its parent diamond structure", "the far face of Si₃Ge, away from the interface, is capped with hydrogen, which the count of atoms includes"], "other_endings": [], "bonding": "shortest distance across 1.75 Å (O–Si, the film's atom first); contacts within 1.17 times their covalent radii and 0.7 Å of both atoms' shortest: O–Si 3.5 per nm² at 1.75–1.78 Å, Ti–Ge 2.4 per nm² at 2.54–2.66 Å, Ti–Si 4.7 per nm² at 2.57–2.98 Å", "structure": {"cell_A": [[5.47, 0.0, 0.0], [0.0, 15.509, 0.0], [0.0, 0.0, 51.2]], "symbols": "Si Ge Si Si Si Ge Si Si Si Ge Si Si Si Ge Si Si Si Ge Si Si Si Ge Si Si Si Ge Si Si Si Ge Si Si Si Ge Si Si Si Ge Si Si Si Ge Si Si Si Ge Si Si H H H H Si Ge Si Si Si Ge Si Si Si Ge Si Si Si Ge Si Si Si Ge Si Si Si Ge Si Si Si Ge Si Si Si Ge Si Si Si Ge Si Si Si Ge Si Si Si Ge Si Si Si Ge Si Si H H H H O O Ti Ti O O Ti Ti O O O O Ti Ti O O Ti Ti O O O O Ti Ti O O Ti Ti O O O O Ti Ti O O Ti Ti O O O O Ti Ti O O Ti Ti O O O O Ti Ti O O Ti Ti O O O O Ti Ti O O Ti Ti O O O O Ti Ti O O Ti Ti O O O O Ti Ti O O Ti Ti O O O O Ti Ti O O Ti Ti O O O O Ti Ti O O Ti Ti O O O O Ti Ti O O Ti Ti O O", "substrate_atoms": 104, "positions_from_the_learned_potential_A": [[1.41, 3.8, 7.98], [2.72, 5.78, 8.0], [2.72, 1.87, 8.02], [1.35, 7.72, 8.02], [4.11, 1.85, 9.9], [0.01, 3.82, 9.91], [5.47, 7.69, 9.93], [4.1, 5.77, 9.94], [1.37, 7.66, 11.84], [2.73, 1.87, 11.85], [2.74, 5.75, 11.86], [1.37, 3.84, 11.88], [4.1, 5.72, 13.77], [0.0, 7.68, 13.79], [0.0, 3.8, 13.79], [4.1, 1.89, 13.81], [1.37, 3.79, 15.71], [2.74, 5.75, 15.73], [2.74, 1.88, 15.73], [1.37, 7.71, 15.75], [4.1, 1.86, 17.65], [0.0, 3.82, 17.67], [0.0, 7.7, 17.67], [4.1, 5.78, 17.69], [1.37, 7.69, 19.59], [2.74, 1.89, 19.61], [2.74, 5.77, 19.61], [1.37, 3.85, 19.63], [4.1, 5.76, 21.53], [0.0, 7.72, 21.55], [0.0, 3.84, 21.55], [4.1, 1.92, 21.56], [1.37, 3.83, 23.46], [2.74, 5.79, 23.48], [2.74, 1.91, 23.48], [1.37, 7.75, 23.5], [4.12, 1.89, 25.37], [5.47, 3.85, 25.44], [0.01, 7.73, 25.44], [4.1, 5.82, 25.48], [1.31, 7.68, 27.42], [2.78, 1.91, 27.32], [2.7, 5.78, 27.39], [1.41, 3.85, 27.38], [4.07, 5.59, 29.3], [5.3, 15.47, 29.11], [0.1, 3.78, 29.3], [3.99, 2.06, 29.37], [0.53, 3.8, 6.78], [3.62, 5.8, 6.76], [3.58, 1.84, 6.79], [0.48, 7.72, 6.8], [1.41, 11.55, 7.98], [2.72, 13.53, 8.0], [2.72, 9.62, 8.02], [1.35, 15.47, 8.02], [4.11, 9.61, 9.9], [0.01, 11.57, 9.91], [5.47, 15.44, 9.93], [4.1, 13.53, 9.94], [1.37, 15.42, 11.84], [2.73, 9.63, 11.85], [2.74, 13.5, 11.86], [1.37, 11.59, 11.88], [4.1, 13.48, 13.77], [0.0, 15.44, 13.79], [0.0, 11.56, 13.79], [4.1, 9.64, 13.81], [1.37, 11.55, 15.71], [2.74, 13.51, 15.73], [2.74, 9.63, 15.73], [1.37, 15.46, 15.75], [4.1, 9.62, 17.65], [0.0, 11.58, 17.67], [5.47, 15.45, 17.67], [4.1, 13.54, 17.69], [1.37, 15.44, 19.59], [2.74, 9.65, 19.61], [2.74, 13.52, 19.61], [1.37, 11.61, 19.63], [4.1, 13.51, 21.53], [0.0, 15.47, 21.55], [0.0, 11.6, 21.55], [4.1, 9.68, 21.56], [1.37, 11.58, 23.46], [2.74, 13.54, 23.48], [2.74, 9.67, 23.48], [1.37, 15.5, 23.5], [4.06, 9.61, 25.46], [5.44, 11.57, 25.39], [0.01, 15.49, 25.39], [4.12, 13.57, 25.4], [1.36, 15.49, 27.3], [2.71, 9.64, 27.48], [2.69, 13.55, 27.23], [1.39, 11.62, 27.29], [3.95, 13.46, 29.16], [0.02, 7.61, 29.45], [0.09, 11.76, 29.17], [4.29, 9.78, 29.36], [0.53, 11.55, 6.78], [3.62, 13.56, 6.76], [3.58, 9.59, 6.79], [0.48, 15.48, 6.8], [1.02, 2.37, 44.44], [3.76, 1.53, 44.44], [2.05, 6.0, 43.9], [4.78, 3.07, 43.89], [3.19, 4.24, 43.44], [0.45, 4.83, 43.45], [1.58, 3.24, 42.69], [4.31, 0.65, 42.7], [2.49, 1.48, 42.12], [5.23, 2.41, 42.12], [4.38, 5.0, 40.81], [1.64, 4.06, 40.81], [5.28, 3.26, 40.3], [2.55, 0.64, 40.3], [0.93, 1.62, 39.64], [3.65, 2.27, 39.64], [4.75, 5.84, 38.95], [2.01, 3.25, 38.94], [0.17, 4.06, 38.48], [2.91, 5.0, 38.48], [2.02, 2.42, 37.11], [4.75, 1.47, 37.11], [2.91, 0.64, 36.64], [0.17, 3.23, 36.64], [4.01, 4.2, 35.93], [1.27, 4.86, 35.94], [2.35, 3.26, 35.24], [5.16, 0.68, 35.3], [3.28, 1.47, 34.83], [0.54, 2.43, 34.76], [5.16, 5.02, 33.37], [2.41, 4.07, 33.37], [0.57, 3.27, 32.88], [3.31, 5.82, 32.88], [1.65, 1.64, 32.15], [4.36, 2.27, 32.37], [0.07, 5.96, 31.55], [2.79, 3.25, 31.52], [0.86, 4.04, 30.87], [3.57, 5.14, 30.93], [1.02, 12.71, 44.44], [3.76, 11.87, 44.44], [2.05, 0.83, 43.9], [4.78, 13.4, 43.89], [3.19, 14.58, 43.44], [0.45, 15.17, 43.45], [1.58, 13.58, 42.69], [4.31, 10.99, 42.7], [2.49, 11.82, 42.12], [5.23, 12.75, 42.12], [4.38, 15.34, 40.81], [1.64, 14.4, 40.81], [5.28, 13.6, 40.3], [2.55, 10.98, 40.3], [0.93, 11.96, 39.64], [3.65, 12.61, 39.64], [4.75, 0.67, 38.95], [2.01, 13.59, 38.94], [0.17, 14.4, 38.48], [2.91, 15.34, 38.48], [2.02, 12.76, 37.11], [4.75, 11.81, 37.11], [2.91, 10.98, 36.64], [0.17, 13.57, 36.64], [4.03, 14.56, 35.97], [1.28, 15.19, 36.0], [2.43, 13.57, 35.29], [5.12, 10.99, 35.29], [3.28, 11.8, 34.79], [0.56, 12.75, 34.81], [5.11, 15.37, 33.5], [2.36, 14.43, 33.56], [0.46, 13.65, 33.03], [3.2, 0.71, 33.01], [1.72, 12.06, 32.32], [4.39, 12.63, 32.34], [5.46, 0.65, 31.55], [2.79, 13.64, 31.49], [1.05, 14.41, 31.38], [3.69, 15.24, 31.42], [1.02, 7.54, 44.44], [3.76, 6.7, 44.44], [2.05, 11.17, 43.9], [4.78, 8.24, 43.89], [3.19, 9.41, 43.44], [0.45, 10.0, 43.45], [1.58, 8.41, 42.69], [4.31, 5.82, 42.7], [2.49, 6.65, 42.12], [5.23, 7.58, 42.12], [4.38, 10.17, 40.81], [1.64, 9.23, 40.81], [5.28, 8.43, 40.3], [2.55, 5.81, 40.3], [0.93, 6.79, 39.64], [3.65, 7.44, 39.64], [4.75, 11.01, 38.95], [2.01, 8.42, 38.94], [0.17, 9.23, 38.48], [2.91, 10.17, 38.48], [2.02, 7.59, 37.11], [4.75, 6.64, 37.11], [2.91, 5.81, 36.64], [0.17, 8.4, 36.64], [4.02, 9.37, 35.98], [1.28, 10.0, 35.97], [2.41, 8.38, 35.31], [5.1, 5.81, 35.24], [3.27, 6.62, 34.77], [0.54, 7.59, 34.81], [5.11, 10.2, 33.47], [2.43, 9.25, 33.53], [0.55, 8.43, 32.99], [3.3, 10.98, 32.91], [1.67, 6.84, 32.31], [4.39, 7.49, 32.31], [0.16, 11.04, 31.61], [2.74, 8.47, 31.75], [1.1, 9.43, 31.34], [3.77, 10.07, 31.01]], "relaxed_positions_A": [[1.41, 3.8, 7.98], [2.72, 5.78, 8.0], [2.72, 1.87, 8.02], [1.35, 7.72, 8.02], [4.11, 1.85, 9.9], [0.01, 3.82, 9.91], [5.47, 7.69, 9.93], [4.1, 5.77, 9.94], [1.37, 7.66, 11.84], [2.73, 1.87, 11.85], [2.74, 5.75, 11.86], [1.37, 3.84, 11.88], [4.1, 5.72, 13.77], [0.0, 7.68, 13.79], [0.0, 3.8, 13.79], [4.1, 1.89, 13.81], [1.37, 3.79, 15.71], [2.74, 5.75, 15.73], [2.74, 1.88, 15.73], [1.37, 7.71, 15.75], [4.1, 1.86, 17.65], [0.0, 3.82, 17.67], [0.0, 7.7, 17.67], [4.1, 5.78, 17.69], [1.37, 7.69, 19.59], [2.74, 1.89, 19.61], [2.74, 5.77, 19.61], [1.37, 3.85, 19.63], [4.1, 5.76, 21.53], [0.0, 7.72, 21.55], [0.0, 3.84, 21.55], [4.1, 1.92, 21.56], [1.37, 3.83, 23.46], [2.74, 5.79, 23.48], [2.74, 1.91, 23.48], [1.37, 7.75, 23.5], [4.12, 1.88, 25.37], [5.46, 3.85, 25.43], [0.0, 7.73, 25.44], [4.11, 5.81, 25.47], [1.29, 7.67, 27.41], [2.79, 1.89, 27.32], [2.7, 5.77, 27.38], [1.43, 3.83, 27.35], [4.1, 5.58, 29.28], [5.29, 15.45, 29.12], [0.13, 3.78, 29.29], [4.0, 2.07, 29.38], [0.53, 3.8, 6.78], [3.62, 5.8, 6.76], [3.58, 1.84, 6.79], [0.48, 7.72, 6.8], [1.41, 11.55, 7.98], [2.72, 13.53, 8.0], [2.72, 9.62, 8.02], [1.35, 15.47, 8.02], [4.11, 9.61, 9.9], [0.01, 11.57, 9.91], [5.47, 15.44, 9.93], [4.1, 13.53, 9.94], [1.37, 15.42, 11.84], [2.73, 9.63, 11.85], [2.74, 13.5, 11.86], [1.37, 11.59, 11.88], [4.1, 13.48, 13.77], [0.0, 15.44, 13.79], [0.0, 11.56, 13.79], [4.1, 9.64, 13.81], [1.37, 11.55, 15.71], [2.74, 13.51, 15.73], [2.74, 9.63, 15.73], [1.37, 15.46, 15.75], [4.1, 9.62, 17.65], [0.0, 11.58, 17.67], [5.47, 15.45, 17.67], [4.1, 13.54, 17.69], [1.37, 15.44, 19.59], [2.74, 9.65, 19.61], [2.74, 13.52, 19.61], [1.37, 11.61, 19.63], [4.1, 13.51, 21.53], [0.0, 15.47, 21.55], [0.0, 11.6, 21.55], [4.1, 9.68, 21.56], [1.37, 11.58, 23.46], [2.74, 13.54, 23.48], [2.74, 9.67, 23.48], [1.37, 15.5, 23.5], [4.05, 9.61, 25.47], [5.43, 11.56, 25.4], [0.01, 15.48, 25.4], [4.12, 13.56, 25.41], [1.36, 15.48, 27.32], [2.7, 9.62, 27.52], [2.68, 13.53, 27.25], [1.37, 11.6, 27.3], [3.91, 13.47, 29.18], [-0.0, 7.63, 29.44], [0.05, 11.76, 29.18], [4.26, 9.77, 29.38], [0.53, 11.55, 6.78], [3.62, 13.56, 6.76], [3.58, 9.59, 6.79], [0.48, 15.48, 6.8], [1.07, 2.4, 44.44], [3.81, 1.56, 44.45], [2.1, 6.04, 43.91], [4.83, 3.1, 43.9], [3.24, 4.27, 43.44], [0.5, 4.86, 43.45], [1.63, 3.28, 42.7], [4.36, 0.69, 42.7], [2.54, 1.51, 42.13], [5.28, 2.44, 42.12], [4.43, 5.04, 40.82], [1.69, 4.1, 40.82], [5.33, 3.3, 40.3], [2.6, 0.67, 40.31], [0.98, 1.66, 39.65], [3.7, 2.31, 39.65], [4.8, 5.88, 38.96], [2.06, 3.28, 38.95], [0.22, 4.1, 38.49], [2.96, 5.04, 38.48], [2.07, 2.45, 37.12], [4.8, 1.51, 37.12], [2.96, 0.67, 36.64], [0.22, 3.27, 36.65], [4.06, 4.24, 35.95], [1.32, 4.88, 35.95], [2.41, 3.28, 35.24], [5.2, 0.69, 35.29], [3.32, 1.52, 34.83], [0.58, 2.46, 34.77], [5.2, 5.05, 33.37], [2.43, 4.09, 33.35], [0.59, 3.28, 32.91], [3.36, 5.84, 32.94], [1.67, 1.67, 32.2], [4.39, 2.31, 32.36], [0.1, 5.94, 31.5], [2.83, 3.26, 31.5], [0.91, 4.04, 30.85], [3.59, 5.15, 30.93], [1.07, 12.74, 44.44], [3.81, 11.9, 44.45], [2.1, 0.87, 43.91], [4.83, 13.44, 43.9], [3.24, 14.61, 43.44], [0.5, 15.2, 43.45], [1.63, 13.62, 42.7], [4.36, 11.03, 42.7], [2.54, 11.85, 42.13], [5.28, 12.78, 42.12], [4.43, 15.38, 40.82], [1.69, 14.44, 40.82], [5.33, 13.63, 40.3], [2.6, 11.01, 40.31], [0.98, 12.0, 39.65], [3.7, 12.64, 39.65], [4.8, 0.71, 38.96], [2.06, 13.62, 38.95], [0.22, 14.44, 38.49], [2.96, 15.38, 38.48], [2.07, 12.79, 37.12], [4.8, 11.85, 37.12], [2.96, 11.01, 36.64], [0.22, 13.6, 36.65], [4.07, 14.59, 35.97], [1.33, 15.21, 35.99], [2.46, 13.6, 35.29], [5.17, 11.03, 35.28], [3.32, 11.83, 34.8], [0.6, 12.78, 34.81], [5.15, 15.41, 33.49], [2.4, 14.46, 33.56], [0.5, 13.69, 33.02], [3.22, 0.72, 33.02], [1.74, 12.07, 32.32], [4.43, 12.65, 32.35], [5.48, 0.67, 31.55], [2.84, 13.69, 31.55], [1.09, 14.43, 31.35], [3.73, 15.31, 31.39], [1.07, 7.57, 44.44], [3.81, 6.73, 44.45], [2.1, 11.21, 43.91], [4.83, 8.27, 43.9], [3.24, 9.44, 43.44], [0.5, 10.03, 43.45], [1.63, 8.45, 42.7], [4.36, 5.86, 42.7], [2.54, 6.68, 42.13], [5.28, 7.61, 42.12], [4.43, 10.21, 40.82], [1.69, 9.27, 40.82], [5.33, 8.46, 40.3], [2.6, 5.84, 40.31], [0.98, 6.83, 39.65], [3.7, 7.47, 39.65], [4.8, 11.05, 38.96], [2.06, 8.45, 38.95], [0.22, 9.27, 38.49], [2.96, 10.21, 38.48], [2.07, 7.62, 37.12], [4.8, 6.68, 37.12], [2.96, 5.84, 36.64], [0.22, 8.44, 36.65], [4.07, 9.41, 35.98], [1.33, 10.04, 35.97], [2.46, 8.42, 35.31], [5.16, 5.85, 35.24], [3.32, 6.66, 34.79], [0.59, 7.61, 34.81], [5.13, 10.19, 33.47], [2.46, 9.26, 33.5], [0.58, 8.46, 33.0], [3.35, 11.02, 32.94], [1.7, 6.82, 32.31], [4.42, 7.48, 32.3], [0.23, 11.05, 31.65], [2.73, 8.45, 31.71], [1.12, 9.43, 31.3], [3.8, 10.08, 31.04]], "largest_force_eV_per_A": 0.047}, "notes_on_the_results": {"warnings": ["Alone, the slab of Si₃Ge has states deep in its gap, as a face that isn't fully reconstructed does. Its bare levels, the dipole and the work may therefore be far from a real surface's, and so may the line-up where the crystals hardly bond."]}, "run_times": ["structure search with the learned potential PET-MAD and D3 (224 atoms): 354 s on 16 vCPUs (Intel Xeon).", "r²SCAN+rVV10 potentials and edges of a bulk crystal in our DFT code (4 atoms): 4 s on 16 vCPUs (AMD EPYC).", "HSE06 band edges of a bulk crystal in our DFT code (4 atoms): 7 s on 16 vCPUs (AMD EPYC).", "r²SCAN+rVV10 relaxation of a slab in our DFT code, 3 runs (104 to 224 atoms): 315 to 1,021 s each on 16 vCPUs (Intel Xeon).", "r²SCAN+rVV10 single point of a slab in our DFT code (224 atoms): 421 s on 60 vCPUs (Intel Xeon).", "r²SCAN+rVV10 single point of a slab in our DFT code, 2 runs (104 to 120 atoms): 72 to 100 s each on 16 vCPUs (Intel Xeon)."]}